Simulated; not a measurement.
{"material": "amorphous Al₄₇Si₄₆La₇ oxide", "family": "silicate, aluminate and oxynitride glasses", "design": {"Al": 47, "Mg": 0, "Sr": 0, "La": 7, "Y": 0, "Sc": 0, "Ta": 0, "Ti": 0, "nitrogen": 0}, "nominal_atomic_percent": {"Al": 17.22, "Si": 16.85, "La": 2.56, "O": 63.37}, "method": "One small cell of this glass, which a learned potential quenched from the melt. r²SCAN in the DFT code relaxed the atoms without spin, in a cell whose volume the potential had set, and HSE06 was run on the result. A gap lies between a cell's highest filled and lowest empty levels at Γ, so tail and defect states count. The formation energy is from the elements' crystals and O₂ and N₂ molecules, with no correction. The quench is many orders of magnitude faster than any real melt's, and the glass has no hydrogen or pores, so a deposited film may be denser or lighter. This composition may crystallise or unmix when it is really melted.", "check_against_measurements": "None of these values has been checked against measurements.", "atoms_in_the_cell": {"Al": 14, "La": 2, "O": 52, "Si": 14}, "shows_crystalline_order": false, "formation_energy_ev_per_atom": -3.051, "r2scan_gap_ev": 4.527, "hse06_gap_ev": 5.712, "relaxation": {"converged": true, "steps": 9, "energy_change_ev": -0.084, "largest_force_left_ev_per_angstrom": 0.038}, "structure_from_the_learned_potential": {"cubic_cell_side_angstrom": 10.406, "positions_angstrom": {"Al": [[4.343, 2.988, 3.337], [5.94, 2.018, 5.71], [3.5, 10.052, 9.281], [3.55, 0.274, 4.105], [8.916, 4.544, 1.614], [2.212, 2.392, 8.157], [2.768, 8.901, 1.395], [0.821, 0.795, 5.971], [7.524, 8.173, 8.636], [9.665, 3.178, 7.293], [1.033, 5.378, 0.846], [0.084, 7.146, 2.767], [4.897, 7.223, 7.816], [3.389, 4.846, 6.224]], "La": [[6.957, 5.99, 5.534], [10.256, 8.679, 0.082]], "O": [[0.604, 1.41, 1.841], [3.381, 9.856, 2.645], [8.385, 9.711, 8.923], [4.616, 6.074, 6.408], [6.595, 7.55, 7.279], [10.351, 6.666, 7.076], [8.683, 1.911, 7.918], [6.516, 8.807, 1.793], [2.955, 2.309, 2.547], [2.111, 9.493, 10.203], [3.894, 9.609, 5.409], [8.561, 4.412, 3.309], [2.095, 7.831, 6.189], [9.838, 6.038, 1.49], [9.267, 1.266, 10.362], [4.637, 1.676, 4.513], [9.763, 4.503, 8.415], [7.582, 4.055, 0.668], [4.111, 6.356, 9.062], [5.531, 2.588, 7.282], [7.095, 0.755, 5.835], [5.542, 3.278, 2.18], [7.844, 9.885, 3.754], [4.676, 9.925, 0.149], [0.754, 6.372, 9.695], [1.315, 2.152, 9.648], [5.392, 5.479, 0.817], [0.79, 2.275, 6.948], [9.13, 8.32, 2.208], [0.952, 3.295, 3.862], [1.7, 5.424, 5.481], [8.728, 1.885, 4.093], [5.282, 3.247, 9.906], [1.757, 0.908, 4.383], [0.019, 7.222, 4.513], [6.191, 7.994, 9.73], [3.46, 4.277, 4.356], [3.887, 8.826, 7.914], [6.576, 1.128, 9.271], [8.965, 3.936, 5.853], [1.92, 10.328, 7.044], [7.219, 7.308, 3.858], [8.821, 7.074, 9.055], [4.112, 7.63, 0.994], [6.654, 3.457, 4.882], [1.439, 5.628, 2.814], [1.287, 8.044, 1.812], [10.405, 3.724, 0.876], [2.752, 5.235, 0.644], [2.974, 3.733, 7.417], [3.779, 1.34, 8.712], [9.719, 0.056, 5.624]], "Si": [[0.211, 2.146, 0.396], [10.025, 6.064, 8.568], [5.472, 8.621, 0.606], [8.352, 0.478, 4.889], [5.323, 2.095, 8.785], [1.849, 4.641, 3.986], [2.934, 9.153, 6.578], [8.273, 3.374, 4.486], [8.199, 0.95, 9.08], [1.502, 1.943, 3.09], [0.876, 6.872, 5.797], [4.028, 6.074, 0.215], [7.675, 8.533, 2.92], [5.987, 3.962, 0.803]]}}, "structure_relaxed_by_dft": {"cubic_cell_side_angstrom": 10.406, "positions_angstrom": {"Al": [[4.349, 2.989, 3.355], [5.94, 2.01, 5.732], [3.499, 10.066, 9.298], [3.575, 0.248, 4.102], [8.893, 4.554, 1.632], [2.196, 2.418, 8.185], [2.77, 8.879, 1.407], [0.817, 0.779, 5.964], [7.542, 8.183, 8.581], [9.675, 3.171, 7.282], [1.029, 5.392, 0.885], [0.097, 7.163, 2.796], [4.959, 7.245, 7.878], [3.393, 4.872, 6.285]], "La": [[6.898, 6.002, 5.441], [10.256, 8.684, 0.069]], "O": [[0.613, 1.421, 1.856], [3.426, 9.818, 2.647], [8.386, 9.719, 8.934], [4.63, 6.098, 6.427], [6.641, 7.543, 7.214], [10.382, 6.694, 7.119], [8.72, 1.889, 7.917], [6.603, 8.764, 1.652], [2.969, 2.32, 2.541], [2.119, 9.505, 10.23], [3.906, 9.606, 5.427], [8.512, 4.417, 3.323], [2.125, 7.816, 6.177], [9.831, 6.045, 1.539], [9.25, 1.276, 10.385], [4.646, 1.664, 4.513], [9.754, 4.504, 8.401], [7.576, 4.057, 0.654], [4.05, 6.322, 9.016], [5.523, 2.603, 7.296], [7.097, 0.751, 5.861], [5.546, 3.373, 2.223], [7.753, 9.837, 3.774], [4.716, 9.955, 0.124], [0.73, 6.355, 9.728], [1.287, 2.16, 9.665], [5.406, 5.505, 0.747], [0.813, 2.268, 6.937], [9.179, 8.369, 2.231], [0.97, 3.277, 3.889], [1.688, 5.41, 5.52], [8.663, 1.859, 4.055], [5.256, 3.236, 9.941], [1.773, 0.883, 4.373], [0.017, 7.24, 4.543], [6.111, 7.982, 9.582], [3.459, 4.258, 4.414], [3.888, 8.838, 7.926], [6.591, 1.154, 9.261], [8.986, 3.896, 5.832], [1.894, 10.289, 7.048], [7.221, 7.248, 3.722], [8.82, 7.084, 9.059], [4.12, 7.647, 0.924], [6.645, 3.459, 4.916], [1.444, 5.619, 2.863], [1.303, 8.004, 1.799], [10.385, 3.734, 0.895], [2.749, 5.252, 0.672], [2.953, 3.785, 7.492], [3.77, 1.351, 8.72], [9.71, 0.048, 5.582]], "Si": [[0.189, 2.154, 0.421], [10.022, 6.058, 8.588], [5.482, 8.62, 0.524], [8.321, 0.46, 4.87], [5.326, 2.104, 8.8], [1.854, 4.632, 4.031], [2.947, 9.146, 6.59], [8.252, 3.354, 4.486], [8.206, 0.959, 9.083], [1.526, 1.942, 3.098], [0.88, 6.872, 5.817], [4.009, 6.074, 0.177], [7.685, 8.524, 2.861], [5.978, 3.985, 0.806]]}}, "run_times": ["a learned potential's quench at 7 K/ps in LAMMPS, 4 melts to a run, 4 runs (399 to 401 atoms): 4,116 to 4,757 s each on 4 vCPUs (AMD EPYC).", "a learned potential's quench of 6 small cells in LAMMPS (82 atoms): 226 s on 4 vCPUs (AMD EPYC).", "r²SCAN relaxation, 6 runs (79 to 82 atoms): 27 to 59 s each on 16 vCPUs (AMD EPYC).", "r²SCAN single point, 6 runs (79 to 82 atoms): 5 to 7 s each on 16 vCPUs (AMD EPYC).", "HSE06 single point, 6 runs (79 to 82 atoms): 12 to 22 s each on 16 vCPUs (AMD EPYC)."]}